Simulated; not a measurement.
{"material": "P4₂/nmc Nb₄O₅(100) on R-3 Ba₂BiSbO₆(11-20)", "family": "metals on semiconductors and insulators", "design": {"substrate": "Ba2BiSbO6", "film": "Nb4O5", "fit": 1}, "method": "One abrupt interface between two stoichiometric slabs in vacuum, at 0 K, with the film strained to the substrate. Indices are on the axes of each space group's standard setting. Each crystal was relaxed beforehand in r²SCAN+rVV10 in VASP. The learned potential PET-MAD ranked its faces and endings, and with D3 chose the arrangement, and but for magnetic metals and some other magnets set the film's thinning and inner displacements and each slab's far face, which DFT holds as they are. r²SCAN+rVV10 in our DFT code (PAW, 480 eV, dipole correction) relaxed up to 6 Å on each side of the interface, and the same atoms of each slab alone, for up to three pairs of endings. The values are those of the pair with the highest work of separation less the cost of its two cuts, which is the potential's less what the bare slabs gain in DFT. Band edges are those of the unstrained bulk crystals in HSE06, plus any spin–orbit shift, lined up by the atoms' potentials in each slab's middle, and followed to the interface along any field there. The spin–orbit shifts of Ba₂BiSbO₆ are HSE06's own, on that build. They're how far the whole zone's edges move, against the mean potential, when the coupling is turned on.", "check_against_measurements": {"summary": "The barriers were compared with published measurements on 249 pairs, whatever face was measured and with a pair's two barriers related by its measured gap, and were 0.45 eV off for electrons and 0.53 for holes (root mean square), with the largest misses on wide gaps. Their differences between two substrates under one metal beat predicting none, though for electrons only narrowly without the gaps of over 5 eV, but those between two metals on one substrate didn't: they were 0.44 eV off against 0.38, though 70% of those measured at 0.2 eV or more had the right sign. The works were compared with those of 62 pairs, mostly from liquid drops on ceramics or glass and then raised by 28% (the median by which the solid metals' calculated surface energies exceed their liquids' measured surface tensions), and were 0.76 J/m² too high on average, most of all on nitrides, SiC and diamond, and their differences were worse than predicting none (1.04 against 0.54 J/m²). The dipole is unchecked. Where two metals' barriers were calculated to differ by 0.65 eV or more, the measured difference was typically a third of that, so a ranking of metals is the calculation's, and may not hold in real contacts. The 25 electron barriers that were calculated at 0.6 eV or less, with 1.5 eV or more for holes, were 0.5 eV too low on average. About a fifth of the library was added after this comparison: most of its magnets, ordered alloys and semimetals, every crystal of over 24 atoms, and those with Pr, Nd or a noble gas. Eleven electron barriers with those metals, seven of them Cr's, were then 0.77 eV off, or 0.43 without Cr on BN, which was 2.2 eV too low. Three more were stopped unfinished.", "properties": {"electron barrier": {"bar": "missed, with an error in a change of substrate of 0.63 eV, against a bar of 0.40 and 1.31 for predicting no change", "least_change_taken_as_resolved": "0.65 eV"}, "hole barrier": {"bar": "missed, with an error in a change of substrate of 0.80 eV, against a bar of 0.40 and 1.71 for predicting no change", "least_change_taken_as_resolved": "0.8 eV"}}, "failed": {"a barrier's change between two metals on one substrate": "an error of 0.44 eV, against a bar of 0.40 and 0.38 for predicting no change", "work of separation": "an error in a change of 1.04 J/m², against a bar of 0.45 and 0.54 for predicting no change"}}, "known_limit": "Against measurements of liquid metals on crystals with a gap, this method's works of separation did worse than predicting no change. They are those of ideal, clean faces, and can be many times the measured ones, above all on diamond, SiC and nitrides.", "warnings": ["Nothing tests how far the two crystals would react in time, or whether this interface could be grown. Other faces, endings or oxygen contents can give very different values."], "caution": "Some of these results are doubtful; see the notes after them.", "substrate": {"formula": "Ba2BiSbO6", "space_group": "R-3", "lattice_lengths_A": [6.066, 6.066, 14.669], "face": "(11-20)", "cells_in_the_ending": 1, "outer_planes_before_relaxing": "O₂, Ba₂BiSbO at 1.4 Å, O at 1.8 Å, O₃ at 2.9 Å (the cut goes through a plane of O₄, and leaves it partly filled, with O₂)", "on_the_relaxed_bare_face": "each element's outermost atom lies at a depth of 0.0 Å for O, 0.9 Å for Bi, 1.0 Å for Ba and 1.3 Å for Sb", "hse06_gap_eV": 2.59, "r2scan_rvv10_gap_without_spin_orbit_coupling_eV": 2.34, "spin_orbit_coupling_included": true, "bare_ionisation_energy_eV": 5.65, "bare_electron_affinity_eV": 3.05}, "film": {"formula": "Nb4O5", "space_group": "P4_2/nmc", "lattice_lengths_A": [6.645, 6.645, 4.8], "face": "(100)", "cells_in_the_ending": 1, "outer_planes_before_relaxing": "Nb₂O, NbO₂ at 1.4 Å, NbO₂ at 1.9 Å", "on_the_relaxed_bare_face": "each element's outermost atom lies at a depth of 0.0 Å for O and 1.4 Å for Nb", "note": "The lattice lengths are the unstrained crystal's, and the bare levels the strained film's.", "bare_work_function_eV": 4.33}, "fit": "3 cells of Nb₄O₅(100) on 2 of Ba₂BiSbO₆(11-20), with [01-1] along [2-201], in 102.7 Å² and 228 atoms; the film is strained by +4.3% and +2.9% in the plane and −2.9% along its normal", "values": {"electron_barrier_eV": 0.3, "hole_barrier_eV": 2.29, "work_of_separation_J_per_m2": 3.34, "shortest_distance_across_A": 1.81, "interface_dipole_eV": 0.97}, "standard_errors": {}, "definitions": {"electron_barrier_eV": "The substrate's conduction edge less the Fermi level.", "hole_barrier_eV": "The Fermi level less the substrate's valence edge.", "work_of_separation_J_per_m2": "The energy to part the interface into two relaxed slabs, with the film still strained.", "shortest_distance_across_A": "The shortest distance between an atom of the substrate and one of the film.", "interface_dipole_eV": "How far joining raises the film's levels against the substrate's, from where a common vacuum level puts them."}, "search": ["the learned potential PET-MAD, with D3's dispersion, relaxed 96 placings of 6 pairs of endings, and has a work of separation of 3.44 J/m² for this one", "Ba₂BiSbO₆ ends, before relaxing and in one cell of its face, in O₂, Ba₂BiSbO at 1.4 Å, O at 1.8 Å, O₃ at 2.9 Å (the cut goes through a plane of O₄, and leaves it partly filled, with O₂)", "Nb₄O₅ ends, before relaxing and in one cell of its face, in Nb₂O, NbO₂ at 1.4 Å, NbO₂ at 1.9 Å"], "other_endings": ["in the same DFT with Ba₂BiSbO₆ ending in O₂, Ba₂BiSbO at 1.7 Å, O at 2.1 Å (the cut goes through a plane of O₃, and leaves it partly filled, with O₂), which ranks 0.13 J/m² behind: electron barrier 0.58 eV, hole barrier 2.02 eV, dipole +0.61 eV and work of separation 3.28 J/m², with a bare ionisation energy of 5.74 eV for Ba₂BiSbO₆ and Nb–O nearest across (its joined cell's furthest atom, of O, moved 2.27 Å; less sure, for a rearranged joined cell, a rearranged bare slab and the start of a reaction or of mixing)", "in the same DFT with Ba₂BiSbO₆ ending in O₂, Ba₂BiSbO at 1.7 Å, O at 2.1 Å (the cut goes through a plane of O₃, and leaves it partly filled, with O₂) and Nb₄O₅ ending in NbO₂, Nb₂O at 1.4 Å, NbO₂ at 2.8 Å, which ranks 1.09 J/m² behind: electron barrier 0.57 eV, hole barrier 2.02 eV, dipole +0.27 eV and work of separation 2.42 J/m², with a bare ionisation energy of 5.74 eV for Ba₂BiSbO₆, a bare work function of 3.98 eV for Nb₄O₅ and Nb–O nearest across (its joined cell's furthest atom, of O, moved 2.71 Å; less sure, for a rearranged joined cell and the start of a reaction or of mixing)"], "bonding": "shortest distance across 1.81 Å (Nb–O, the film's atom first); contacts within 1.17 times their covalent radii and 0.7 Å of both atoms' shortest: Nb–O 8.8 per nm² at 1.81–2.16 Å, O–Ba 1.0 per nm² at 2.79 Å, Nb–Bi 1.0 per nm² at 2.99 Å", "structure": {"cell_A": [[-0.103, 8.542, 0.0], [-12.029, 0.0, 0.0], [0.0, 0.0, 44.8]], "symbols": "O O O Ba Ba Bi Sb O O O O O O Ba Ba Bi Sb O O O O O O Ba Ba Bi Sb O O O O O O Ba Ba Bi Sb O O O O O O Ba Ba Bi Sb O O O O O O Ba Ba Bi Sb O O O O O O Ba Ba Bi Sb O O O O O O Ba Ba Bi Sb O O O O O O Ba Ba Bi Sb O O O O O O Ba Ba Bi Sb O O O O O O Ba Ba Bi Sb O O O O O O Ba Ba Bi Sb O O O Nb O O O O Nb Nb Nb O Nb O O O O Nb Nb Nb O Nb O O O O Nb Nb Nb O Nb O O O O Nb Nb Nb O Nb O O O O Nb Nb Nb O Nb O O O O Nb Nb Nb O Nb O O O O Nb Nb Nb O Nb O O O O Nb Nb Nb O Nb O O O O Nb Nb Nb O Nb O O O O Nb Nb Nb O Nb O O O O Nb Nb Nb O Nb O O O O Nb Nb Nb O", "substrate_atoms": 120, "positions_from_the_learned_potential_A": [[-5.33, 4.3, 7.11], [-1.78, 8.51, 7.15], [-3.27, 2.01, 8.29], [-0.36, 2.16, 8.08], [-6.42, 6.39, 8.16], [-3.5, 4.29, 7.98], [-3.12, 0.02, 8.38], [-3.37, 6.57, 8.44], [-4.99, 0.05, 8.96], [-1.32, 4.13, 9.69], [-2.1, 0.08, 10.05], [-4.42, 4.22, 9.97], [-6.09, 6.3, 10.97], [-3.12, 6.33, 11.22], [-3.04, 2.3, 11.2], [-0.04, 0.0, 11.21], [-0.06, 4.3, 11.17], [-12.02, 2.33, 11.43], [-1.6, 4.46, 12.44], [-4.37, 8.32, 12.69], [-4.81, 4.49, 12.73], [-1.56, 8.35, 12.98], [-3.01, 1.98, 13.94], [-0.04, 2.13, 14.23], [-6.08, 6.41, 14.23], [-3.06, 4.27, 14.23], [-3.01, 0.0, 14.23], [-3.11, 6.56, 14.52], [-4.55, 0.19, 15.48], [-1.31, 4.05, 15.72], [-1.75, 0.22, 15.77], [-4.52, 4.08, 16.01], [-6.07, 6.25, 16.97], [-3.09, 6.4, 17.26], [-3.02, 2.14, 17.26], [-0.0, 0.0, 17.26], [-0.05, 4.27, 17.26], [-0.05, 2.29, 17.55], [-1.6, 4.46, 18.51], [-4.37, 8.32, 18.76], [-4.81, 4.49, 18.8], [-1.56, 8.35, 19.04], [-2.9, 1.94, 20.14], [-0.06, 2.05, 20.21], [-6.06, 6.5, 20.39], [-3.08, 4.34, 20.24], [-3.1, 8.48, 20.3], [-3.15, 6.5, 20.46], [-4.5, 0.12, 21.54], [-1.3, 4.53, 21.92], [-1.77, 8.45, 21.86], [-4.55, 4.39, 22.21], [-5.99, 5.92, 24.31], [-3.17, 6.47, 23.52], [-3.03, 2.15, 22.93], [-6.66, 0.73, 24.9], [-6.04, 4.09, 23.49], [-0.06, 2.22, 22.92], [-2.29, 4.05, 24.56], [-4.21, 7.1, 26.21], [-11.35, 4.3, 7.11], [-7.79, 8.51, 7.15], [-9.29, 2.01, 8.29], [-6.37, 2.16, 8.08], [-0.4, 6.39, 8.16], [-9.51, 4.29, 7.98], [-9.13, 0.02, 8.38], [-9.39, 6.57, 8.44], [-11.0, 0.05, 8.96], [-7.33, 4.13, 9.69], [-8.12, 0.08, 10.05], [-10.44, 4.22, 9.97], [-0.08, 6.3, 10.97], [-9.14, 6.33, 11.22], [-9.05, 2.3, 11.2], [-6.06, 0.0, 11.21], [-6.08, 4.3, 11.17], [-6.0, 2.33, 11.43], [-7.61, 4.46, 12.44], [-10.38, 8.32, 12.69], [-10.82, 4.49, 12.73], [-7.58, 8.35, 12.98], [-9.03, 1.98, 13.94], [-6.05, 2.13, 14.23], [-12.1, 6.41, 14.23], [-9.07, 4.27, 14.23], [-9.02, 0.0, 14.23], [-9.12, 6.56, 14.52], [-10.57, 0.19, 15.48], [-7.32, 4.05, 15.72], [-7.76, 0.22, 15.77], [-10.53, 4.08, 16.01], [-12.08, 6.25, 16.97], [-9.11, 6.4, 17.26], [-9.04, 2.14, 17.26], [-6.01, 0.0, 17.26], [-6.07, 4.27, 17.26], [-6.06, 2.29, 17.55], [-7.61, 4.46, 18.51], [-10.38, 8.32, 18.76], [-10.82, 4.49, 18.8], [-7.58, 8.35, 19.04], [-9.15, 1.91, 20.14], [-6.07, 1.9, 20.27], [-0.09, 6.4, 20.29], [-9.09, 4.33, 20.23], [-9.14, 8.46, 20.3], [-9.1, 6.49, 20.47], [-10.8, 8.45, 21.62], [-7.33, 4.4, 22.05], [-7.8, 0.07, 21.79], [-10.52, 4.53, 22.08], [-0.55, 6.48, 24.48], [-8.84, 6.44, 23.4], [-9.18, 2.1, 22.91], [-0.02, 0.08, 23.4], [-12.01, 4.18, 23.38], [-2.83, 0.47, 24.8], [-8.55, 3.83, 24.68], [-9.91, 0.16, 24.54], [-3.12, 6.38, 37.35], [-0.88, 2.55, 37.69], [-10.83, 5.58, 37.69], [-2.79, 4.39, 37.32], [-1.16, 6.77, 37.32], [-4.81, 3.34, 37.19], [-11.67, 6.48, 36.04], [-2.01, 3.06, 36.04], [-0.1, 4.26, 35.91], [-4.82, 3.35, 34.62], [-2.85, 4.34, 34.57], [-1.12, 6.83, 34.57], [-1.05, 2.55, 34.16], [-10.87, 5.73, 34.17], [-3.12, 6.38, 34.06], [-0.33, 6.12, 32.75], [-1.92, 3.84, 32.75], [-3.86, 2.67, 32.75], [-3.12, 6.38, 31.41], [-1.04, 2.51, 31.38], [-10.83, 5.73, 31.37], [-2.84, 4.32, 30.93], [-1.1, 6.82, 30.92], [-4.8, 3.32, 30.9], [-11.59, 6.47, 29.53], [-1.99, 2.99, 29.55], [-11.82, 4.06, 29.44], [-4.83, 3.32, 28.23], [-2.94, 4.36, 28.26], [-1.16, 6.92, 28.25], [-1.08, 2.55, 27.64], [-10.87, 5.75, 27.59], [-3.07, 6.33, 27.62], [-0.41, 6.3, 26.35], [-2.0, 3.95, 26.37], [-3.72, 2.61, 26.44], [-7.06, 0.68, 37.35], [-4.93, 5.4, 37.69], [-2.84, 8.42, 37.69], [-6.83, 7.24, 37.32], [-5.1, 1.07, 37.32], [-8.86, 6.19, 37.19], [-3.58, 0.78, 36.04], [-6.06, 5.9, 36.04], [-4.15, 7.1, 35.91], [-8.86, 6.19, 34.62], [-6.89, 7.19, 34.57], [-5.06, 1.14, 34.57], [-5.1, 5.39, 34.16], [-2.78, 0.04, 34.17], [-7.06, 0.68, 34.06], [-4.27, 0.42, 32.75], [-5.96, 6.68, 32.75], [-7.91, 5.52, 32.75], [-7.06, 0.69, 31.41], [-5.08, 5.36, 31.38], [-2.74, 0.04, 31.37], [-6.86, 7.18, 30.91], [-5.05, 1.12, 30.92], [-8.82, 6.17, 30.9], [-3.5, 0.78, 29.55], [-5.99, 5.84, 29.52], [-3.88, 6.85, 29.46], [-8.83, 6.17, 28.22], [-6.82, 7.24, 28.21], [-5.07, 1.12, 28.2], [-5.19, 5.31, 27.61], [-2.73, 0.11, 27.7], [-7.02, 0.71, 27.73], [-3.96, 0.73, 26.2], [-6.25, 6.65, 26.22], [-7.93, 5.83, 26.3], [-11.11, 3.53, 37.35], [-8.97, 8.25, 37.69], [-6.78, 2.73, 37.69], [-10.77, 1.55, 37.32], [-9.14, 3.92, 37.32], [-0.77, 0.5, 37.19], [-7.63, 3.63, 36.04], [-10.0, 0.21, 36.04], [-8.09, 1.41, 35.91], [-0.77, 0.5, 34.62], [-10.83, 1.49, 34.57], [-9.11, 3.99, 34.57], [-9.14, 8.24, 34.16], [-6.82, 2.89, 34.17], [-11.1, 3.53, 34.06], [-8.32, 3.27, 32.75], [-9.91, 0.99, 32.75], [-11.95, 8.37, 32.75], [-11.1, 3.53, 31.41], [-9.12, 8.2, 31.38], [-6.78, 2.89, 31.37], [-10.81, 1.49, 30.92], [-9.1, 3.97, 30.93], [-0.73, 0.48, 30.91], [-7.59, 3.62, 29.53], [-9.97, 0.18, 29.53], [-7.95, 1.29, 29.47], [-0.72, 0.51, 28.21], [-10.85, 1.53, 28.16], [-9.15, 4.03, 28.11], [-9.07, 8.19, 27.68], [-6.82, 2.9, 27.69], [-11.24, 3.61, 27.6], [-8.44, 3.14, 26.36], [-9.91, 0.75, 26.33], [-11.92, 8.41, 26.41]], "relaxed_positions_A": [[-5.33, 4.3, 7.11], [-1.78, 8.51, 7.15], [-3.27, 2.01, 8.29], [-0.36, 2.16, 8.08], [-6.42, 6.39, 8.16], [-3.5, 4.29, 7.98], [-3.12, 0.02, 8.38], [-3.37, 6.57, 8.44], [-4.99, 0.05, 8.96], [-1.32, 4.13, 9.69], [-2.1, 0.08, 10.05], [-4.42, 4.22, 9.97], [-6.09, 6.3, 10.97], [-3.12, 6.33, 11.22], [-3.04, 2.3, 11.2], [-0.04, 0.0, 11.21], [-0.06, 4.3, 11.17], [-12.02, 2.33, 11.43], [-1.6, 4.46, 12.44], [-4.37, 8.32, 12.69], [-4.81, 4.49, 12.73], [-1.56, 8.35, 12.98], [-3.01, 1.98, 13.94], [-0.04, 2.13, 14.23], [-6.08, 6.41, 14.23], [-3.06, 4.27, 14.23], [-3.01, 0.0, 14.23], [-3.11, 6.56, 14.52], [-4.55, 0.19, 15.48], [-1.31, 4.05, 15.72], [-1.75, 0.22, 15.77], [-4.52, 4.08, 16.01], [-6.07, 6.25, 16.97], [-3.09, 6.4, 17.26], [-3.02, 2.14, 17.26], [0.0, 0.0, 17.26], [-0.05, 4.27, 17.26], [-0.05, 2.29, 17.55], [-1.6, 4.46, 18.51], [-4.37, 8.32, 18.76], [-4.81, 4.49, 18.8], [-1.56, 8.35, 19.04], [-2.95, 1.91, 20.13], [-0.07, 2.07, 20.25], [-6.07, 6.49, 20.42], [-3.09, 4.35, 20.29], [-3.1, 8.47, 20.31], [-3.11, 6.48, 20.41], [-4.5, 0.05, 21.55], [-1.28, 4.43, 21.81], [-1.77, 8.48, 21.83], [-4.56, 4.46, 22.17], [-5.91, 5.67, 24.46], [-3.24, 6.49, 23.54], [-3.03, 2.16, 22.92], [-6.58, 0.55, 25.0], [-6.08, 3.99, 23.42], [-0.08, 2.19, 22.94], [-2.16, 4.05, 24.48], [-4.31, 7.17, 26.27], [-11.35, 4.3, 7.11], [-7.79, 8.51, 7.15], [-9.29, 2.01, 8.29], [-6.37, 2.16, 8.08], [-0.4, 6.39, 8.16], [-9.51, 4.29, 7.98], [-9.13, 0.02, 8.38], [-9.39, 6.57, 8.44], [-11.0, 0.05, 8.96], [-7.33, 4.13, 9.69], [-8.12, 0.08, 10.05], [-10.44, 4.22, 9.97], [-0.08, 6.3, 10.97], [-9.14, 6.33, 11.22], [-9.05, 2.3, 11.2], [-6.06, 0.0, 11.21], [-6.08, 4.3, 11.17], [-6.0, 2.33, 11.43], [-7.61, 4.46, 12.44], [-10.38, 8.32, 12.69], [-10.82, 4.49, 12.73], [-7.58, 8.35, 12.98], [-9.03, 1.98, 13.94], [-6.05, 2.13, 14.23], [-12.1, 6.41, 14.23], [-9.07, 4.27, 14.23], [-9.02, 0.0, 14.23], [-9.12, 6.56, 14.52], [-10.57, 0.19, 15.48], [-7.32, 4.05, 15.72], [-7.76, 0.22, 15.77], [-10.53, 4.08, 16.01], [-12.08, 6.25, 16.97], [-9.11, 6.4, 17.26], [-9.04, 2.14, 17.26], [-6.01, 0.0, 17.26], [-6.07, 4.27, 17.26], [-6.06, 2.29, 17.55], [-7.61, 4.46, 18.51], [-10.38, 8.32, 18.76], [-10.82, 4.49, 18.8], [-7.58, 8.35, 19.04], [-9.15, 1.88, 20.15], [-6.05, 1.87, 20.29], [-0.1, 6.4, 20.3], [-9.1, 4.33, 20.27], [-9.15, 8.44, 20.31], [-9.14, 6.47, 20.39], [-10.78, 8.42, 21.65], [-7.34, 4.55, 22.02], [-7.79, -0.0, 21.78], [-10.5, 4.46, 22.02], [-0.56, 6.43, 24.43], [-8.89, 6.42, 23.45], [-9.1, 2.05, 22.94], [-0.01, 0.09, 23.44], [-12.05, 4.17, 23.36], [-2.8, 0.42, 24.74], [-8.18, 3.78, 24.61], [-9.99, 0.26, 24.56], [-3.15, 6.41, 37.35], [-0.91, 2.58, 37.69], [-10.85, 5.6, 37.68], [-2.82, 4.42, 37.31], [-1.18, 6.79, 37.32], [-4.84, 3.37, 37.19], [-11.7, 6.5, 36.04], [-2.04, 3.08, 36.03], [-0.13, 4.28, 35.9], [-4.85, 3.37, 34.61], [-2.88, 4.37, 34.56], [-1.15, 6.86, 34.56], [-1.08, 2.57, 34.16], [-10.9, 5.76, 34.16], [-3.14, 6.4, 34.05], [-0.36, 6.15, 32.75], [-1.95, 3.86, 32.75], [-3.89, 2.7, 32.75], [-3.15, 6.41, 31.41], [-1.06, 2.54, 31.37], [-10.85, 5.76, 31.37], [-2.86, 4.35, 30.91], [-1.12, 6.85, 30.92], [-4.82, 3.34, 30.88], [-11.62, 6.5, 29.54], [-2.01, 3.0, 29.55], [-11.95, 4.16, 29.44], [-4.84, 3.31, 28.23], [-2.94, 4.33, 28.24], [-1.17, 6.94, 28.26], [-1.09, 2.59, 27.62], [-10.92, 5.8, 27.56], [-3.01, 6.29, 27.53], [-0.42, 6.48, 26.3], [-2.06, 3.93, 26.33], [-3.73, 2.59, 26.3], [-7.09, 0.71, 37.35], [-4.96, 5.43, 37.69], [-2.87, 8.45, 37.68], [-6.86, 7.27, 37.31], [-5.13, 1.1, 37.32], [-8.89, 6.22, 37.19], [-3.61, 0.81, 36.04], [-6.08, 5.93, 36.03], [-4.18, 7.13, 35.9], [-8.89, 6.22, 34.61], [-6.92, 7.21, 34.56], [-5.09, 1.17, 34.56], [-5.12, 5.42, 34.16], [-2.81, 0.07, 34.16], [-7.08, 0.71, 34.05], [-4.3, 0.45, 32.75], [-5.99, 6.71, 32.75], [-7.93, 5.55, 32.75], [-7.09, 0.71, 31.41], [-5.11, 5.38, 31.37], [-2.77, 0.07, 31.37], [-6.88, 7.21, 30.88], [-5.08, 1.13, 30.9], [-8.83, 6.19, 30.87], [-3.55, 0.76, 29.53], [-6.0, 5.9, 29.49], [-3.98, 6.93, 29.39], [-8.87, 6.22, 28.19], [-6.84, 7.29, 28.15], [-5.11, 1.12, 28.13], [-5.22, 5.23, 27.53], [-2.72, 0.17, 27.68], [-7.13, 0.81, 27.92], [-3.86, 0.69, 26.18], [-6.32, 6.37, 26.31], [-8.13, 6.04, 26.11], [-11.14, 3.56, 37.35], [-9.0, 8.28, 37.69], [-6.81, 2.76, 37.68], [-10.8, 1.57, 37.31], [-9.17, 3.95, 37.32], [-0.8, 0.52, 37.19], [-7.66, 3.65, 36.04], [-10.02, 0.24, 36.03], [-8.12, 1.44, 35.9], [-0.8, 0.53, 34.61], [-10.86, 1.52, 34.56], [-9.13, 4.01, 34.56], [-9.17, 8.27, 34.16], [-6.85, 2.91, 34.16], [-11.13, 3.56, 34.05], [-8.34, 3.3, 32.75], [-9.93, 1.02, 32.75], [-11.98, 8.39, 32.75], [-11.13, 3.56, 31.41], [-9.15, 8.23, 31.37], [-6.81, 2.91, 31.37], [-10.84, 1.51, 30.92], [-9.12, 4.01, 30.9], [-0.77, 0.51, 30.9], [-7.63, 3.71, 29.51], [-10.04, 0.19, 29.53], [-8.09, 1.44, 29.47], [-0.76, 0.56, 28.25], [-10.9, 1.56, 28.13], [-9.17, 4.1, 28.05], [-9.09, 8.26, 27.67], [-6.85, 2.93, 27.66], [-11.28, 3.67, 27.65], [-8.42, 3.15, 26.35], [-9.89, 0.9, 26.36], [-12.03, 8.41, 26.35]], "largest_force_eV_per_A": 0.075}, "notes_on_the_results": {"warnings": ["Ba₂BiSbO₆'s bare levels, and so the dipole, are those of its partly filled plane, and may be far from a real surface's. So may the line-up, where the crystals hardly bond.", "The joined cell has rearranged, moving an atom of O in Ba₂BiSbO₆ by 3.9 Å, and another search could end elsewhere.", "The crystals have begun to react or mix, and the values include that. These atoms have lost at least half of their shortest bonds to their own crystal, and are bonded to the other: 1 Bi of Ba₂BiSbO₆ (from O to Nb), 1 O of Ba₂BiSbO₆ (from Bi to Nb) and 1 O of Ba₂BiSbO₆ (from Sb to Nb).", "Alone, the slab of Nb₄O₅ has rearranged, moving an atom of O by 2.2 Å. Its bare levels are that slab's, and the work is measured against it.", "The comparison with measurements had no search of the whole zone, and took every spin–orbit shift from r²SCAN, so it doesn't test how the edges of Ba₂BiSbO₆ are found here."]}, "run_times": ["structure search with the learned potential PET-MAD and D3 (228 atoms): 833 s on 16 vCPUs (Intel Xeon).", "r²SCAN+rVV10 potentials and edges of a bulk crystal in our DFT code (10 atoms): 5 s on 16 vCPUs (AMD EPYC).", "HSE06 band edges of a bulk crystal in our DFT code (10 atoms): 11 s on 16 vCPUs (Intel Xeon).", "r²SCAN+rVV10 relaxation of a slab in our DFT code, 7 runs (108 to 228 atoms): 151 to 2,540 s each on 16 vCPUs (Intel Xeon).", "r²SCAN+rVV10 single point of a slab in our DFT code, 3 runs (228 atoms): 370 to 569 s each on 60 vCPUs (AMD EPYC, Intel Xeon).", "r²SCAN+rVV10 single point of a slab in our DFT code, 4 runs (108 to 120 atoms): 157 to 376 s each on 16 vCPUs (Intel Xeon).", "HSE06 band edges of Ba₂BiSbO₆, at listed points and over the zone, in our DFT code (10 atoms): 13 s on 16 vCPUs (AMD EPYC).", "HSE06 band edges of Ba₂BiSbO₆ over the zone, without and with spin–orbit coupling, each started from r²SCAN, in our DFT code (10 atoms): 150 s on 16 vCPUs (Intel Xeon)."]}